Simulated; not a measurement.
{"series": "Adsorption of NH3 on amorphous HfO₂", "what_changes": "how the surface is ended", "about": "These values are gathered from the members' own records, and the series may have further members that aren't given here. A pair of members is compared in the methods that have both. The methods disagree on it if two put it in opposite orders, each by more than any stated margin, and it's otherwise too close to tell if one is within that margin. Signs are counted likewise. A percentage is null where the mean size is within the margin. Agreement between methods doesn't show that they're right.", "quantities": [{"quantity": "adsorption energy, in eV", "methods_and_checks": ["Plane-wave PAW DFT, with one adsorbate in a periodic slab's cell. A learned potential proposed the poses, r²SCAN+rVV10 relaxed the best, and the other functionals took its lowest structure, which they relaxed again on metals and left as it was elsewhere, so another form may be lower in them. Each value is for the lowest structure found in which the adsorbate stays whole, counted from the clean slab and the free adsorbate, and is negative for binding. A member that reacted in every start, or in effect in its lowest structure, is missing. Reactions weren't searched for and no barrier was calculated, so a member with no remark on a lower product may be only metastable too. Members can also differ in their cell, as each one's coverage shows, and unlike surfaces in their slab's thickness and in how fully they're ended."], "members": [{"member": "bare amorphous HfO₂", "note": "0.8 per nm²; N bonded to the surface's Hf at 2.31 Å, hydrogen-bonded; its class is unchecked against measurements", "r²SCAN+rVV10": -1.87, "rev-vdW-DF2": -1.72, "RPBE-D3": -1.61, "HSE06-D3": -1.85, "ωB97M-V": -1.89}, {"member": "amorphous HfO₂ with 6.7 F per nm²", "note": "0.8 per nm²; N bonded to the surface's Hf at 2.33 Å, hydrogen-bonded, with 1 Hf–F bond of the slab opened; counted from a metastable form of the clean slab; its class is unchecked against measurements", "r²SCAN+rVV10": -1.63, "rev-vdW-DF2": -1.47, "RPBE-D3": -1.43, "HSE06-D3": -1.61, "ωB97M-V": -1.58}, {"member": "amorphous HfO₂ with 6.7 OH per nm²", "note": "0.8 per nm²; N bonded to the surface's Hf at 2.42 Å, reaching below the outermost atoms; its class is unchecked against measurements", "r²SCAN+rVV10": -1.06, "rev-vdW-DF2": -0.93, "RPBE-D3": -0.9, "HSE06-D3": -1.03, "ωB97M-V": -1.07}], "agreement": {"margin": 0.05, "all methods": {"on_each_member's_sign": {"agree": 3, "disagree": 0}, "on_each_pair's_order": {"agree": 3, "disagree": 0}}, "rev-vdW-DF2 against r²SCAN+rVV10": {"on_each_member's_sign": {"agree": 3, "disagree": 0}, "on_each_pair's_order": {"agree": 3, "disagree": 0}, "mean_difference": 0.147, "mean_absolute_difference_as_percent_of_the_mean_size": 9.6, "mean_absolute_difference_in_changes_between_members_as_percent_of_their_mean_size": 3.7}, "RPBE-D3 against r²SCAN+rVV10": {"on_each_member's_sign": {"agree": 3, "disagree": 0}, "on_each_pair's_order": {"agree": 3, "disagree": 0}, "mean_difference": 0.207, "mean_absolute_difference_as_percent_of_the_mean_size": 13.6, "mean_absolute_difference_in_changes_between_members_as_percent_of_their_mean_size": 12.3}, "HSE06-D3 against r²SCAN+rVV10": {"on_each_member's_sign": {"agree": 3, "disagree": 0}, "on_each_pair's_order": {"agree": 3, "disagree": 0}, "mean_difference": 0.0233, "mean_absolute_difference_as_percent_of_the_mean_size": 1.5, "mean_absolute_difference_in_changes_between_members_as_percent_of_their_mean_size": 1.2}, "ωB97M-V against r²SCAN+rVV10": {"on_each_member's_sign": {"agree": 3, "disagree": 0}, "on_each_pair's_order": {"agree": 3, "disagree": 0}, "mean_difference": 0.00667, "mean_absolute_difference_as_percent_of_the_mean_size": 1.8, "mean_absolute_difference_in_changes_between_members_as_percent_of_their_mean_size": 8.6}}}]}